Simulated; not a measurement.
{"formula": "LiCePo2", "space_group": "R-3m", "property": "Bader charges", "method": {"name": "r²SCAN+rVV10, with Bader's analysis of the density", "program": "our DFT code", "known_error": "In our tests on over 100 crystals, our DFT code's and VASP's mean charges of an element differed by 0.01 e in the median, and by about 0.3 e at most, in perchlorates, where our DFT code's match a calculation with all the electrons."}, "notes": ["A Bader charge is not an oxidation state: in a salt it's usually smaller, and in an alloy it also counts how the atoms share the space.", "Our own script averages the atoms' charges, and gives any maximum of the density on a bond between two like atoms of a non-metal or metalloid to those atoms.", "The values leave out spin–orbit coupling.", "The remaining notes are on the crystal's structure and ground state.", "One compound that might be among its lowest competing phases, Ce₁₀Po₁₉ (structure by analogy, space group P4_2/n, with 58 atoms in its primitive cell), went uncalculated, so the energy above the hull may be too low.", "Nearly all the compounds of Po from which the hull is built are copies of like elements' compounds, so a missing competing phase is likelier than usual.", "r²SCAN leaves the 4f electron of trivalent Ce at the Fermi level, which can make an insulator a metal. A partly filled 4f shell has several states in r²SCAN, and a calculation can end in one that is up to 0.1 eV per atom above the lowest.", "With spin–orbit coupling a gap in r²SCAN+rVV10 is usually too narrow, so it needn't be nearer the real one than the gap without.", "r²SCAN+rVV10 can choose the wrong magnetic order, or give one to a crystal that really has none."], "caution": "The crystal's structure or ground state is in some doubt; see the notes after the results.", "structure": {"cell": {"a": 4.588, "c": 21.631}, "sites": [["Li", "3a", 0, 0, 0], ["Ce", "3b", 0, 0, 0.5], ["Po", "6c", 0, 0, 0.255]], "relaxed_in": "r²SCAN+rVV10", "starting_structure": "a guess, made by putting other elements into another crystal's structure, with its cell estimated from like compounds, by learned potentials and a fit to DFT's volumes"}, "values": {"mean_charges_e": {"Li": 0.9, "Ce": 1.62, "Po": -1.26}, "mean_basin_volumes_Å3": {"Li": 4.5, "Ce": 23.6, "Po": 51.7}}, "ground_state": {"method": "r²SCAN+rVV10", "program": "our DFT code", "energy_above_hull_meV_per_atom": 1, "magnetic_order": "antiferromagnetic"}, "notes_on_the_results": {"notes": ["The remaining notes are on the crystal's structure and ground state.", "Beside the open 4f shell of trivalent Ce, the gap in r²SCAN+rVV10 usually opens at the 4f levels, and one of this size was typically a third of HSE06's in our tests."]}, "run_times": {"this_property": ["Our DFT code, r²SCAN+rVV10 single point with Bader charges (8 atoms, 160 k-points, spin-polarised): 86 s on 16 vCPUs (Intel Xeon)."]}}